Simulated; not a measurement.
{"material": "Pna2₁ BeSiN₂(100) on C2/c SrGa₄O₇(100)", "family": "junctions of semiconductors and insulators", "design": {"substrate": "SrGa4O7", "film": "BeSiN2", "fit": 1}, "method": "One abrupt interface between two stoichiometric slabs in vacuum, at 0 K, with the film strained to the substrate. Indices are on the axes of each space group's standard setting. Each crystal was relaxed beforehand in r²SCAN+rVV10 in VASP. The learned potential PET-MAD ranked its faces and endings, and with D3 chose the arrangement, and but for magnetic metals and some other magnets set the film's thinning and inner displacements and each slab's far face, which DFT holds as they are. r²SCAN+rVV10 in our DFT code (PAW, 480 eV, dipole correction) relaxed up to 6 Å on each side of the interface, and the same atoms of each slab alone, for up to three pairs of endings. The values are those of the pair with the highest work of separation less the cost of its two cuts, which is the potential's less what the bare slabs gain in DFT. Band edges are those of the unstrained bulk crystals in HSE06, plus any spin–orbit shift from r²SCAN in VASP, lined up by the atoms' potentials in each slab's middle, and followed to the interface along any field there.", "check_against_measurements": {"summary": "The valence offsets were compared with published measurements on 103 pairs, whatever face was measured, and the conduction offsets on 40, many of them derived from measured gaps. They were 0.91 and 0.93 eV off (root mean square). Half of the valence offsets were within 0.38 eV, but 19 missed by over 1 eV, and the worst by 3.9 eV. Sorted afterwards, those with a face that is said to be made neutral by a partly filled plane, or with a warning of a field, did no better than predicting no change, and those with a gap of over 6 eV were about 1.2 eV off. The work and the dipole are unchecked. About a fifth of the library was added after this comparison: most of its magnets, ordered alloys and semimetals, every crystal of over 24 atoms, and those with Pr, Nd or a noble gas.", "properties": {"valence offset": {"bar": "missed, with a mean error in a change of 0.92 eV, against a bar of 0.35 and 1.76 for predicting no change", "least_change_taken_as_resolved": "0.95 eV"}, "conduction offset": {"bar": "missed, with a mean error in a change of 0.70 eV, against a bar of 0.35 and 1.42 for predicting no change", "least_change_taken_as_resolved": "0.95 eV"}}}, "warnings": ["Nothing tests how far the two crystals would react in time, or whether this interface could be grown. Other faces, endings or oxygen contents can give very different values."], "caution": "Some of these results are doubtful; see the notes after them.", "substrate": {"formula": "SrGa4O7", "space_group": "C2/c", "lattice_lengths_A": [13.459, 9.214, 5.705], "face": "(100)", "cells_in_the_ending": 1, "outer_planes_before_relaxing": "Ga₂O₄, Ga₂O₂ at 0.8 Å, Ga₂O₂ at 2.7 Å", "on_the_relaxed_bare_face": "each element's outermost atom lies at a depth of 0.0 Å for O, 0.4 Å for Ga and 4.9 Å for Sr", "hse06_gap_eV": 4.37, "r2scan_rvv10_gap_without_spin_orbit_coupling_eV": 3.16, "spin_orbit_coupling_included": true, "bare_ionisation_energy_eV": 8.57, "bare_electron_affinity_eV": 4.2}, "film": {"formula": "BeSiN2", "space_group": "Pna2_1", "lattice_lengths_A": [4.969, 5.739, 4.672], "face": "(100)", "cells_in_the_ending": 1, "outer_planes_before_relaxing": "BeSiN₂, BeSiN₂ at 0.8 Å, BeSiN₂ at 2.5 Å", "on_the_relaxed_bare_face": "each element's outermost atom lies at a depth of 0.0 Å for N, 0.2 Å for Be and 0.2 Å for Si", "note": "The lattice lengths are the unstrained crystal's, and the bare levels the strained film's.", "hse06_gap_eV": 6.5, "r2scan_rvv10_gap_without_spin_orbit_coupling_eV": 5.76, "spin_orbit_coupling_included": false, "bare_ionisation_energy_eV": 7.51, "bare_electron_affinity_eV": 1.0}, "fit": "2 cells of BeSiN₂(100) on 1 of SrGa₄O₇(100), with [010] along [001], in 52.6 Å² and 184 atoms; the film is strained by −0.6% and −1.4% in the plane and +0.5% along its normal", "values": {"valence_offset_eV": -0.62, "conduction_offset_eV": 1.51, "work_of_separation_J_per_m2": 3.0, "shortest_distance_across_A": 1.62, "interface_dipole_eV": -1.69, "alignment": "straddling (type I), with the lower conduction edge in SrGa₄O₇ and the higher valence edge in SrGa₄O₇"}, "standard_errors": {}, "definitions": {"valence_offset_eV": "The film's valence edge less the substrate's.", "conduction_offset_eV": "The film's conduction edge less the substrate's.", "work_of_separation_J_per_m2": "The energy to part the interface into two relaxed slabs, with the film still strained.", "shortest_distance_across_A": "The shortest distance between an atom of the substrate and one of the film.", "interface_dipole_eV": "How far joining raises the film's levels against the substrate's, from where a common vacuum level puts them."}, "search": ["the learned potential PET-MAD, with D3's dispersion, relaxed 64 placings of 3 pairs of endings, and has a work of separation of 3.02 J/m² for this one", "SrGa₄O₇ ends, before relaxing and in one cell of its face, in Ga₂O₄, Ga₂O₂ at 0.8 Å, Ga₂O₂ at 2.7 Å", "BeSiN₂ ends, before relaxing and in one cell of its face, in BeSiN₂, BeSiN₂ at 0.8 Å, BeSiN₂ at 2.5 Å"], "other_endings": ["in the same DFT with SrGa₄O₇ ending in SrO, Ga₂O₄ at 1.5 Å, Ga₂O₂ at 2.3 Å (the cut goes through a plane of Sr₂O₂, and leaves it partly filled, with SrO), which ranks 0.66 J/m² behind: valence offset +1.09 eV, conduction offset +3.22 eV, dipole +2.00 eV and work of separation 2.16 J/m², with a bare ionisation energy of 6.60 eV for SrGa₄O₇ and Si–O nearest across (its joined cell's furthest atom, of Sr, moved 1.81 Å; less sure, for states deep in a bare slab's gap and a rearranged joined cell)", "in the same DFT with SrGa₄O₇ ending in Sr₂O₂, Ga₂O₄ at 1.5 Å, Ga₂O₂ at 2.3 Å, which ranks 0.76 J/m² behind: valence offset +1.16 eV, conduction offset +3.28 eV, dipole +3.32 eV and work of separation 2.24 J/m², with a bare ionisation energy of 5.34 eV for SrGa₄O₇ and Si–O nearest across (its joined cell's furthest atom, of Sr, moved 0.89 Å; less sure, for states deep in a bare slab's gap)"], "bonding": "shortest distance across 1.62 Å (Be–O, the film's atom first); contacts within 1.17 times their covalent radii and 0.7 Å of both atoms' shortest: Be–O 1.9 per nm² at 1.62 Å, Si–O 3.8 per nm² at 1.63 Å, N–Ga 7.6 per nm² at 1.90–2.12 Å", "structure": {"cell_A": [[5.705, 0.0, 0.0], [0.0, 9.214, 0.0], [0.0, 0.0, 48.0]], "symbols": "Sr Sr O O O O Ga Ga O O Ga Ga O O O O Ga Ga O O Ga Ga O O Sr Sr O O O O Ga Ga O O Ga Ga O O O O Ga Ga O O Ga Ga O O Sr Sr O O O O Ga Ga O O Ga Ga O O O O Ga Ga O O Ga Ga O O N Si Be N N Be Si N Si N Be N N Be Si N Si N Be N N Be Si N N Si Be N N Be Si N Si N Be N N Be Si N Si N Be N N Be Si N Si N Be N N Be Si N N Si Be N N Be Si N Si N Be N N Be Si N Si N Be N N Be Si N N Si Be N N Be Si N Si N Be N N Be Si N Si N Be N N Be Si N Si N Be N N Be Si N", "substrate_atoms": 72, "positions_from_the_learned_potential_A": [[5.21, 7.0, 6.85], [2.35, 2.21, 6.85], [4.0, 9.19, 6.51], [1.14, 0.02, 6.52], [0.57, 5.06, 7.77], [3.42, 4.14, 7.77], [2.52, 8.66, 7.61], [5.36, 0.55, 7.62], [2.92, 6.91, 7.79], [0.07, 2.3, 7.8], [2.23, 5.38, 8.47], [5.08, 3.83, 8.47], [0.17, 8.38, 8.76], [3.03, 0.83, 8.75], [2.02, 5.16, 10.3], [4.87, 4.06, 10.3], [0.3, 8.4, 10.58], [3.15, 0.81, 10.58], [5.37, 6.83, 11.29], [2.52, 2.38, 11.28], [0.36, 5.19, 11.23], [3.21, 4.03, 11.23], [1.96, 8.78, 11.26], [4.82, 0.44, 11.26], [0.63, 1.73, 12.77], [3.49, 7.49, 12.77], [0.63, 4.28, 12.77], [3.49, 4.94, 12.77], [2.16, 0.44, 14.28], [5.01, 8.78, 14.28], [3.89, 4.05, 14.32], [1.03, 5.16, 14.32], [4.53, 2.37, 14.33], [1.68, 6.84, 14.33], [3.82, 0.81, 14.95], [0.97, 8.4, 14.95], [2.22, 4.02, 15.21], [5.07, 5.2, 15.21], [3.72, 0.59, 16.81], [0.87, 8.62, 16.81], [2.13, 3.79, 17.07], [4.98, 5.42, 17.07], [1.41, 2.24, 17.68], [4.27, 6.98, 17.68], [2.06, 0.56, 17.7], [4.91, 8.66, 17.7], [3.79, 4.17, 17.74], [0.93, 5.04, 17.74], [2.46, 6.34, 19.25], [5.31, 2.88, 19.25], [2.46, 8.88, 19.25], [5.31, 0.33, 19.25], [4.0, 4.94, 20.55], [1.15, 4.15, 20.65], [5.58, 8.61, 20.77], [2.74, 0.49, 20.94], [0.57, 6.97, 20.61], [3.4, 2.17, 20.72], [5.63, 5.41, 21.15], [2.8, 3.75, 21.29], [4.04, 8.6, 21.82], [1.03, 0.36, 21.85], [5.48, 5.14, 22.98], [2.68, 4.51, 23.02], [4.0, 8.99, 23.75], [1.33, 0.28, 23.72], [3.91, 7.26, 24.27], [0.74, 2.63, 24.19], [3.96, 5.47, 23.9], [1.11, 4.4, 23.93], [1.06, 7.65, 24.14], [2.89, 1.13, 23.38], [5.4, 2.9, 41.49], [2.57, 4.48, 41.24], [5.42, 4.44, 41.25], [2.56, 2.87, 41.46], [1.13, 5.2, 40.79], [4.05, 2.3, 40.83], [1.07, 2.34, 40.77], [4.0, 5.18, 40.67], [4.02, 4.6, 38.98], [1.15, 2.85, 39.04], [1.15, 4.57, 38.93], [4.01, 2.89, 38.96], [5.43, 5.19, 38.2], [2.58, 2.31, 38.2], [5.44, 2.32, 38.18], [2.6, 5.17, 38.18], [2.59, 4.61, 36.53], [5.45, 2.86, 36.53], [5.43, 4.6, 36.52], [2.57, 2.87, 36.51], [1.18, 5.18, 35.71], [4.01, 2.3, 35.7], [1.15, 2.31, 35.68], [3.99, 5.16, 35.68], [1.14, 2.86, 34.04], [4.01, 4.61, 34.04], [1.16, 4.61, 34.02], [4.03, 2.87, 34.01], [5.42, 5.18, 33.21], [2.58, 2.3, 33.2], [5.44, 2.31, 33.18], [2.6, 5.16, 33.18], [2.59, 4.61, 31.54], [5.45, 2.86, 31.54], [5.43, 4.6, 31.53], [2.57, 2.87, 31.51], [1.18, 5.18, 30.71], [4.01, 2.3, 30.7], [1.15, 2.31, 30.69], [3.99, 5.16, 30.69], [4.0, 4.62, 29.05], [1.14, 2.86, 29.05], [1.16, 4.61, 29.03], [4.01, 2.88, 29.03], [5.43, 5.18, 28.23], [2.57, 2.29, 28.25], [5.43, 2.3, 28.24], [2.58, 5.15, 28.18], [2.62, 4.63, 26.53], [5.41, 2.86, 26.61], [5.4, 4.62, 26.55], [2.54, 2.89, 26.44], [1.19, 5.23, 25.67], [3.99, 2.15, 25.99], [1.07, 2.27, 25.75], [4.03, 5.18, 25.76], [5.4, 7.51, 41.49], [2.57, 9.09, 41.24], [5.42, 9.05, 41.25], [2.56, 7.47, 41.46], [1.13, 0.59, 40.79], [4.05, 6.91, 40.83], [1.07, 6.95, 40.77], [4.0, 0.57, 40.67], [4.02, 9.21, 38.98], [1.15, 7.45, 39.04], [1.15, 9.18, 38.93], [4.01, 7.49, 38.96], [5.43, 0.58, 38.2], [2.58, 6.92, 38.2], [5.44, 6.93, 38.18], [2.6, 0.56, 38.18], [2.59, 0.0, 36.53], [5.45, 7.46, 36.53], [5.43, 9.21, 36.52], [2.57, 7.48, 36.51], [1.18, 0.57, 35.71], [4.01, 6.91, 35.7], [1.15, 6.91, 35.68], [3.99, 0.55, 35.68], [1.14, 7.46, 34.04], [4.01, 0.0, 34.04], [1.16, 9.21, 34.02], [4.03, 7.48, 34.01], [5.42, 0.57, 33.21], [2.58, 6.91, 33.2], [5.44, 6.91, 33.18], [2.6, 0.55, 33.18], [2.59, 0.0, 31.54], [5.45, 7.46, 31.54], [5.43, 9.21, 31.53], [2.57, 7.48, 31.51], [1.18, 0.57, 30.71], [4.01, 6.91, 30.7], [1.15, 6.91, 30.69], [3.99, 0.55, 30.69], [4.01, 9.21, 29.05], [1.14, 7.47, 29.06], [1.17, 9.21, 29.04], [4.02, 7.48, 29.02], [5.43, 0.57, 28.25], [2.56, 6.91, 28.22], [5.45, 6.91, 28.21], [2.61, 0.57, 28.19], [2.64, 9.21, 26.54], [5.46, 7.47, 26.59], [5.43, 9.18, 26.55], [2.53, 7.49, 26.56], [1.18, 0.57, 25.77], [4.0, 6.93, 25.85], [1.13, 7.02, 25.65], [4.07, 0.53, 25.72]], "relaxed_positions_A": [[5.21, 7.0, 6.85], [2.35, 2.21, 6.85], [4.0, 9.19, 6.51], [1.14, 0.02, 6.52], [0.57, 5.06, 7.77], [3.42, 4.14, 7.77], [2.52, 8.66, 7.61], [5.36, 0.55, 7.62], [2.92, 6.91, 7.79], [0.07, 2.3, 7.8], [2.23, 5.38, 8.47], [5.08, 3.83, 8.47], [0.17, 8.38, 8.76], [3.03, 0.83, 8.75], [2.02, 5.16, 10.3], [4.87, 4.06, 10.3], [0.3, 8.4, 10.58], [3.15, 0.81, 10.58], [5.37, 6.83, 11.29], [2.52, 2.38, 11.28], [0.36, 5.19, 11.23], [3.21, 4.03, 11.23], [1.96, 8.78, 11.26], [4.82, 0.44, 11.26], [0.63, 1.73, 12.77], [3.49, 7.49, 12.77], [0.63, 4.28, 12.77], [3.49, 4.94, 12.77], [2.16, 0.44, 14.28], [5.01, 8.78, 14.28], [3.89, 4.05, 14.32], [1.03, 5.16, 14.32], [4.53, 2.37, 14.33], [1.68, 6.84, 14.33], [3.82, 0.81, 14.95], [0.97, 8.4, 14.95], [2.22, 4.02, 15.21], [5.07, 5.2, 15.21], [3.72, 0.59, 16.81], [0.87, 8.62, 16.81], [2.13, 3.79, 17.07], [4.98, 5.42, 17.07], [1.41, 2.24, 17.68], [4.27, 6.98, 17.68], [2.06, 0.56, 17.7], [4.91, 8.66, 17.7], [3.79, 4.17, 17.74], [0.93, 5.04, 17.74], [2.46, 6.34, 19.25], [5.31, 2.88, 19.25], [2.46, 8.88, 19.25], [5.31, 0.33, 19.25], [4.0, 4.94, 20.55], [1.16, 4.15, 20.65], [5.57, 8.62, 20.78], [2.74, 0.49, 20.93], [0.56, 6.97, 20.59], [3.39, 2.16, 20.7], [5.63, 5.41, 21.15], [2.81, 3.75, 21.28], [4.03, 8.6, 21.81], [1.03, 0.36, 21.85], [5.48, 5.14, 22.97], [2.69, 4.49, 23.03], [4.01, 8.98, 23.74], [1.34, 0.28, 23.72], [3.91, 7.26, 24.27], [0.72, 2.63, 24.19], [3.96, 5.47, 23.89], [1.11, 4.39, 23.92], [1.08, 7.65, 24.14], [2.9, 1.14, 23.4], [5.4, 2.9, 41.51], [2.58, 4.48, 41.26], [5.42, 4.44, 41.27], [2.56, 2.87, 41.48], [1.13, 5.2, 40.8], [4.05, 2.3, 40.85], [1.07, 2.34, 40.78], [4.0, 5.18, 40.68], [4.02, 4.6, 39.0], [1.15, 2.85, 39.06], [1.15, 4.57, 38.94], [4.01, 2.89, 38.98], [5.43, 5.19, 38.22], [2.58, 2.31, 38.22], [5.45, 2.32, 38.2], [2.6, 5.17, 38.2], [2.59, 4.61, 36.55], [5.45, 2.86, 36.55], [5.44, 4.6, 36.54], [2.57, 2.87, 36.52], [1.18, 5.18, 35.72], [4.01, 2.3, 35.71], [1.16, 2.31, 35.7], [4.0, 5.16, 35.7], [1.14, 2.86, 34.06], [4.01, 4.61, 34.05], [1.16, 4.61, 34.04], [4.03, 2.87, 34.03], [5.43, 5.18, 33.23], [2.58, 2.3, 33.22], [5.44, 2.31, 33.2], [2.6, 5.16, 33.2], [2.59, 4.61, 31.56], [5.45, 2.86, 31.56], [5.44, 4.6, 31.54], [2.57, 2.87, 31.53], [1.18, 5.18, 30.73], [4.01, 2.3, 30.72], [1.16, 2.31, 30.7], [4.0, 5.16, 30.7], [4.0, 4.62, 29.06], [1.15, 2.86, 29.06], [1.16, 4.61, 29.04], [4.01, 2.88, 29.04], [5.43, 5.18, 28.24], [2.57, 2.29, 28.24], [5.44, 2.3, 28.25], [2.59, 5.15, 28.19], [2.62, 4.63, 26.52], [5.41, 2.86, 26.62], [5.4, 4.62, 26.55], [2.54, 2.88, 26.46], [1.18, 5.23, 25.67], [4.0, 2.16, 25.97], [1.07, 2.27, 25.74], [4.03, 5.18, 25.76], [5.4, 7.51, 41.51], [2.58, 9.09, 41.26], [5.42, 9.05, 41.27], [2.56, 7.47, 41.48], [1.13, 0.59, 40.8], [4.05, 6.91, 40.85], [1.07, 6.95, 40.78], [4.0, 0.57, 40.68], [4.02, 9.21, 39.0], [1.15, 7.45, 39.06], [1.15, 9.18, 38.94], [4.01, 7.49, 38.98], [5.43, 0.58, 38.22], [2.58, 6.92, 38.22], [5.45, 6.93, 38.2], [2.6, 0.56, 38.2], [2.59, 0.0, 36.55], [5.45, 7.46, 36.55], [5.44, 9.21, 36.54], [2.57, 7.48, 36.52], [1.18, 0.57, 35.72], [4.01, 6.91, 35.71], [1.16, 6.91, 35.7], [4.0, 0.55, 35.7], [1.14, 7.46, 34.06], [4.01, 0.0, 34.05], [1.16, 9.21, 34.04], [4.03, 7.48, 34.03], [5.43, 0.57, 33.23], [2.58, 6.91, 33.22], [5.44, 6.91, 33.2], [2.6, 0.55, 33.2], [2.59, 0.0, 31.56], [5.45, 7.46, 31.56], [5.44, 9.21, 31.54], [2.57, 7.48, 31.53], [1.18, 0.57, 30.73], [4.01, 6.91, 30.72], [1.16, 6.91, 30.7], [4.0, 0.55, 30.7], [4.01, 9.21, 29.06], [1.15, 7.47, 29.07], [1.17, 9.21, 29.05], [4.02, 7.47, 29.03], [5.44, 0.57, 28.26], [2.57, 6.91, 28.22], [5.45, 6.92, 28.21], [2.61, 0.56, 28.19], [2.64, 9.21, 26.53], [5.46, 7.47, 26.58], [5.43, 9.19, 26.55], [2.54, 7.48, 26.57], [1.18, 0.57, 25.76], [4.0, 6.93, 25.85], [1.13, 7.01, 25.64], [4.07, 0.53, 25.72]], "largest_force_eV_per_A": 0.049}, "notes_on_the_results": {"warnings": ["Alone, the slab of BeSiN₂ has states deep in its gap, as a face that isn't fully reconstructed does. Its bare levels, the dipole and the work may therefore be far from a real surface's, and so may the line-up where the crystals hardly bond.", "The joined cell has rearranged, moving an atom of O in SrGa₄O₇ by 1.6 Å, and another search could end elsewhere.", "The crystals have begun to react or mix, and the values include that. These atoms have lost at least half of their shortest bonds to their own crystal, and are bonded to the other: 2 O of SrGa₄O₇ (from Ga to Si)."]}, "run_times": ["structure search with the learned potential PET-MAD and D3 (184 atoms): 861 s on 16 vCPUs (AMD EPYC).", "r²SCAN+rVV10 potentials and edges of a bulk crystal in our DFT code, 2 runs (16 to 24 atoms): 6 to 7 s each on 16 vCPUs (AMD EPYC).", "HSE06 band edges of a bulk crystal in our DFT code (24 atoms): 18 s on 60 vCPUs (AMD EPYC).", "HSE06 band edges of a bulk crystal in our DFT code (16 atoms): 7 s on 16 vCPUs (AMD EPYC).", "r²SCAN+rVV10 relaxation of a slab in our DFT code, 7 runs (72 to 184 atoms): 45 to 325 s each on 16 vCPUs (AMD EPYC, Intel Xeon).", "r²SCAN+rVV10 single point of a slab in our DFT code, 7 runs (72 to 184 atoms): 41 to 252 s each on 16 vCPUs (Intel Xeon)."]}